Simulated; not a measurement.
{"reaction": "AlHCl2 + AlH3 → AlH2Cl + AlH2Cl", "what": "Exchange of ligands in the gas: Cl on Al changes places with H on the Al of AlH3.", "about": "One reaction of two uncharged molecules in the gas. The first is a precursor for atomic layer or chemical vapour deposition, a fragment of one or the product of its earlier exchanges, and the other a co-reactant, etchant, by-product or radical that it may meet. Such reactions run where doses overlap, and are only analogues of those on a surface. The reaction was listed by rule, so the same pair may react faster in another way, and its molecules may never have been made. Each is taken as a monomer, though some, such as BH3 and many of Al's, dimerise. Formulas show which atoms are joined, and no multiple bonds.", "method": {"program": "PySCF 2.15.1, in Gaussian basis sets with density fitting. Elements beyond Kr have scalar-relativistic core potentials, and lighter ones no relativity.", "search": "The learned potential OrbMol-v2 searched each molecule's shapes, conformers and spins. It sought the path from random guesses with the bonds half made, and by drawing the free molecules together, and followed each saddle down on both sides. Isomers of one complex are taken to interconvert freely.", "structures": "The lowest few forms of each molecule and the lowest path's saddles were relaxed in ωB97X-D3(BJ), in def2-TZVP with def2-SVP on C and H. So were that path's intermediates, and the reactants' complex and the deepest one where the potential binds them by over 34 kJ/mol, in one whole spin. That functional also gave the harmonic vibrations (by finite differences), the dipoles, the Mayer bond orders and the Hirshfeld charges, whose free atoms are spherical, spin-restricted Hartree–Fock ones.", "energies": "Single points on those structures in def2-TZVPD, with no counterpoise correction. ωB97M-V is the main method, and each molecule has the spin that is lowest in it. Open shells are unrestricted, and so is a singlet saddle, pair's complex or molecule with a partly filled d shell, where ωB97X-D3(BJ) finds that lower. Those states were tested for stability only in that functional, from which the others start. The d⁰ molecules of Cr, Ru and Os were tested too, unless a doubt says otherwise, but are taken as open shells only where all four functionals prefer that by 8 kJ/mol or more, since exact exchange favours it. Other singlet molecules are restricted and untested. r²SCAN has no exact exchange, and usually puts barriers too low. Spin–orbit coupling is left out, but for the levels of free O, OH and halogen atoms, which are from separate first-order PBE0 runs in our DFT code.", "CCSD(T)": "On restricted Hartree–Fock orbitals with a frozen core, in def2-TZVPP, plus MP2's change on going to def2-QZVPP. It isn't extrapolated to a complete basis. Transition metals' outer s and p shells, and the d shells of Ga to Br and In to I, are correlated in these valence bases with no counterpoise correction, which overbinds their saddles and complexes (by up to 26 kJ/mol, or 39%, in a few tests in MP2).", "thermal_terms": "Ideal gases at 1 bar, of rigid rotors with unscaled harmonic vibrations, each in one conformer. The entropy of modes under about 100 cm⁻¹ is damped by Grimme's formula. All the methods share these terms.", "rates": "Transition-state theory from the free reactants over each saddle, with Eckart's tunnelling. That is in series with their meeting, as hard spheres 5 Å across, and with the products' parting, by detailed balance with such a meeting (or for a single product, with its falling apart at kT/h). They're forward rates, in the limit of high pressure, with any complex in a steady state. An error of 10 kJ/mol changes one eightfold at 300 °C. The shared entropies' error can be tenfold too, and isn't in the spread."}, "known_errors": ["Against measurements on small molecules, ωB97M-V missed three of our five marks. Its reaction enthalpies are off by 7 kJ/mol on average (8%) in 27 cases with no transition metal, which passed, and by 20 (24%) in 14 with one, which missed. Its 16 rates of abstraction are off threefold on average, which passed. Its 12 other rates are off twentyfold, and their changes between like cases by 106%, which missed. The worst are its only two of transition metals: Ti(NMe2)4 with NH3 is ten million times too slow, for no known reason, and Fe(CO)4 with H2, which changes spin, 20,000 times too fast. Its 20 activation energies are off by 7 kJ/mol (42%), which missed. In that order CCSD(T), which lacks that Ti case, is off by 6%, 16%, elevenfold, eightfold and 21%. Four more cases have no calculated rate. Nearly all the rates are of silanes and germanes, and none is of Mo, W, Ru, Rh or Ir, nor of an exchange between centres, a silylation, an addition to an oxo or a transfer of O.", "In 47 random cases with a rate, most of them small, a separate search from other random starts gave one over ten times higher in 1 (2%), by 300,000 times, and over ten times lower in 2.", "DFT refines only the potential's lowest saddle for a stage, unless that fails. "], "molecules": {"AlHCl2": {"spin": "singlet", "reacting_bonds": ["Al–Cl 2.08 Å, order 1.23"], "charges_e": ["Al +0.54"], "dipole_D": 1.08, "symmetry_number": 2}, "AlH3": {"spin": "singlet", "reacting_bonds": ["Al–H 1.59 Å, order 0.95"], "charges_e": ["Al +0.49"], "dipole_D": 0.0, "symmetry_number": 6}, "AlH2Cl": {"spin": "singlet", "reacting_bonds": ["Al–H 1.57 Å, order 0.95", "Al–Cl 2.10 Å, order 1.18"], "charges_e": ["Al +0.52"], "dipole_D": 1.3, "symmetry_number": 2}}, "reaction_enthalpy_at_298_K_kJ_mol": {"ωB97M-V": -6.4, "PW6B95-D3(BJ)": -6.5, "PBE0-D3(BJ)": -6.2, "r²SCAN-D4": -5.9, "CCSD(T)": -6.0, "range": "0.6 kJ/mol, of values near zero", "signs": "agree"}, "of_which_zero_point_kJ_mol": 1.6, "reaction_entropy_at_298_K_J_mol_K": 10.4, "ωB97M-V_reaction_free_energy_at_1_bar_kJ_mol": {"100 °C": -10.3, "200 °C": -11.3, "300 °C": -12.4, "400 °C": -13.5}, "paths": [{"whole_spin": "singlet", "tries": 64, "path": "The lowest found. A lower one may exist.", "stages": [{"no_barrier": "On the potential the free reactants can fall together into the products' complex with no barrier. ωB97X-D3(BJ) single points at 20 places on that approach, from +0 to -164 kJ/mol over those molecules in their lowest spins, show none over 4 kJ/mol, though one between two of them wouldn't show, and that functional and basis tend to bind more than ωB97M-V does."}], "lowest_complexes_found": [{"what": "the products' complex", "enthalpy_over_the_free_reactants_at_298_K_kJ_mol": {"ωB97M-V": -119.6, "PW6B95-D3(BJ)": -130.8, "PBE0-D3(BJ)": -134.2, "r²SCAN-D4": -136.6, "range": "17.0 kJ/mol, 13% of their mean size", "signs": "agree"}, "entropy_at_298_K_J_mol_K": -150.8, "parting": ["Al–Cl 3.91 Å, order 0.02", "Al–H 1.73 Å, order 0.47"], "forming": ["Al–H 1.73 Å, order 0.47", "Al–Cl 2.09 Å, order 1.18"], "other_bonds_between_the_two": ["Al–Al 2.57 Å, order 0.39", "Al–H 1.73 Å, order 0.47"], "charge_on_the_first_reactants_atoms_e": -0.1}, {"what": "the reactants' complex", "enthalpy_over_the_free_reactants_at_298_K_kJ_mol": {"ωB97M-V": -118.7, "PW6B95-D3(BJ)": -129.9, "PBE0-D3(BJ)": -133.4, "r²SCAN-D4": -136.2, "range": "17.5 kJ/mol, 14% of their mean size", "signs": "agree"}, "entropy_at_298_K_J_mol_K": -149.2, "parting": ["Al–Cl 2.08 Å, order 1.22", "Al–H 1.75 Å, order 0.45"], "forming": ["Al–H 1.71 Å, order 0.50", "Al–Cl 3.99 Å, order 0.00"], "other_bonds_between_the_two": ["Al–Al 2.56 Å, order 0.40", "H–Al 1.75 Å, order 0.45"], "charge_on_the_first_reactants_atoms_e": -0.05}]}], "rates": {"no_saddle": "The methods enter only by the reaction's free energy, so their agreement says nothing of the rate's error.", "°C": [100, 200, 300, 400], "log10_rate_constant_cm3_per_molecule_and_s": {"hard spheres": [-9.4, -9.3, -9.3, -9.3]}, "ωB97M-V_log10_chance_per_collision": [0.0, -0.1, -0.1, -0.1], "ωB97M-V_limited_at_300_°C_by": "the reactants' meeting, so this is only a ceiling, and the need to line up can make the real rate far lower"}, "run_times": ["search over shapes, conformers and spins, with the learned potential OrbMol-v2, 3 runs (4 atoms): 13 to 14 s each on 4 vCPUs (AMD EPYC, Intel Xeon).", "ωB97X-D3(BJ) relaxations and vibrations, and single points in four functionals, in PySCF, 3 runs (4 atoms): 15 to 53 s each on 4 vCPUs (AMD EPYC).", "search for a reaction's path, with the learned potential OrbMol-v2 (8 atoms): 135 s on 16 vCPUs (AMD EPYC).", "ωB97X-D3(BJ) single points along a path, in PySCF (8 atoms): 111 s on 8 vCPUs (AMD EPYC).", "ωB97X-D3(BJ) relaxation of a complex, its vibrations, and single points in four functionals, in PySCF, 2 runs (8 atoms): 105 to 192 s each on 8 vCPUs (AMD EPYC).", "CCSD(T) in a triple-zeta basis, and MP2 in that and a quadruple-zeta one, in PySCF, 3 runs (4 atoms): 7 to 31 s each on 4 vCPUs (AMD EPYC)."]}